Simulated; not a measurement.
{"material": "P-4m2 AlGaAs₂(112) [zincblende (110)] on Fd-3m MgAl₂O₄(110)", "family": "junctions of semiconductors and insulators", "design": {"substrate": "MgAl2O4", "film": "AlGaAs2", "fit": 1}, "method": "One abrupt interface between two stoichiometric slabs in vacuum, at 0 K, with the film strained to the substrate. Indices are on the axes of each space group's standard setting. Each crystal was relaxed beforehand in r²SCAN+rVV10 in VASP. The learned potential PET-MAD ranked its faces and endings, and with D3 chose the arrangement, and but for magnetic metals and some other magnets set the film's thinning and inner displacements and each slab's far face, which DFT holds as they are. r²SCAN+rVV10 in our DFT code (PAW, 480 eV, dipole correction) relaxed up to 6 Å on each side of the interface, and the same atoms of each slab alone, for up to three pairs of endings. The values are those of the pair with the highest work of separation less the cost of its two cuts, which is the potential's less what the bare slabs gain in DFT. Band edges are those of the unstrained bulk crystals in HSE06, plus any spin–orbit shift from r²SCAN in VASP, lined up by the atoms' potentials in each slab's middle, and followed to the interface along any field there.", "check_against_measurements": {"summary": "The valence offsets were compared with published measurements on 103 pairs, whatever face was measured, and the conduction offsets on 40, many of them derived from measured gaps. They were 0.91 and 0.93 eV off (root mean square). Half of the valence offsets were within 0.38 eV, but 19 missed by over 1 eV, and the worst by 3.9 eV. Sorted afterwards, those with a face that is said to be made neutral by a partly filled plane, or with a warning of a field, did no better than predicting no change, and those with a gap of over 6 eV were about 1.2 eV off. The work and the dipole are unchecked. About a fifth of the library was added after this comparison: most of its magnets, ordered alloys and semimetals, every crystal of over 24 atoms, and those with Pr, Nd or a noble gas.", "properties": {"valence offset": {"bar": "missed, with a mean error in a change of 0.92 eV, against a bar of 0.35 and 1.76 for predicting no change", "least_change_taken_as_resolved": "0.95 eV"}, "conduction offset": {"bar": "missed, with a mean error in a change of 0.70 eV, against a bar of 0.35 and 1.42 for predicting no change", "least_change_taken_as_resolved": "0.95 eV"}}}, "known_limit": "Our DFT code often warns that a k-mesh, which is shifted off Γ, lacks the crystal's symmetry. For 107 bulk crystals with that warning, the HSE06 gaps were within 0.1 eV of VASP's. Its effect on the slabs is untested.", "warnings": ["AlGaAs₂ is a small ordered cell, which stands for a crystal whose mixed atoms are usually disordered. Its gap and band edges may differ from a random one's by a few tenths of an eV.", "Nothing tests how far the two crystals would react in time, or whether this interface could be grown. Other faces, endings or oxygen contents can give very different values."], "caution": "Some of these results are doubtful; see the notes after them.", "substrate": {"formula": "MgAl2O4", "space_group": "Fd-3m", "lattice_lengths_A": [8.062, 8.062, 8.062], "face": "(110)", "cells_in_the_ending": 1, "outer_planes_before_relaxing": "AlO, O at 0.3 Å, Mg₂Al₂O₄ at 1.6 Å, Al₂O₂ at 2.9 Å (the cut goes through a plane of Al₂O₂, and leaves it partly filled, with AlO)", "on_the_relaxed_bare_face": "each element's outermost atom lies at a depth of 0.0 Å for O, 0.3 Å for Al and 1.2 Å for Mg", "hse06_gap_eV": 7.27, "r2scan_rvv10_gap_without_spin_orbit_coupling_eV": 6.22, "spin_orbit_coupling_included": false, "bare_ionisation_energy_eV": 8.0, "bare_electron_affinity_eV": 0.73}, "film": {"formula": "AlGaAs2", "space_group": "P-4m2", "lattice_lengths_A": [3.996, 3.996, 5.672], "face": "(112)", "cells_in_the_ending": 1, "outer_planes_before_relaxing": "AlGaAs₂, AlGaAs₂ at 2.0 Å", "on_the_relaxed_bare_face": "each element's outermost atom lies at a depth of 0.0 Å for As, 0.7 Å for Ga and 0.7 Å for Al", "note": "The lattice lengths are the unstrained crystal's, and the bare levels the strained film's.", "hse06_gap_eV": 1.75, "r2scan_rvv10_gap_without_spin_orbit_coupling_eV": 1.46, "spin_orbit_coupling_included": true, "bare_ionisation_energy_eV": 5.49, "bare_electron_affinity_eV": 3.74}, "fit": "1 cell of AlGaAs₂(112) on 1 of MgAl₂O₄(110), with [1-10] along [1-10], in 46.0 Å² and 142 atoms; the film is strained by +0.9% and +0.7% in the plane and −0.4% along its normal", "values": {"valence_offset_eV": 3.9, "conduction_offset_eV": -1.62, "work_of_separation_J_per_m2": 1.4, "shortest_distance_across_A": 1.8, "interface_dipole_eV": 1.39, "alignment": "straddling (type I), with the lower conduction edge in AlGaAs₂ and the higher valence edge in AlGaAs₂"}, "standard_errors": {}, "definitions": {"valence_offset_eV": "The film's valence edge less the substrate's.", "conduction_offset_eV": "The film's conduction edge less the substrate's.", "work_of_separation_J_per_m2": "The energy to part the interface into two relaxed slabs, with the film still strained.", "shortest_distance_across_A": "The shortest distance between an atom of the substrate and one of the film.", "interface_dipole_eV": "How far joining raises the film's levels against the substrate's, from where a common vacuum level puts them."}, "search": ["the learned potential PET-MAD, with D3's dispersion, relaxed 32 placings, and has a work of separation of 1.35 J/m² for this one", "MgAl₂O₄ ends, before relaxing and in one cell of its face, in AlO, O at 0.3 Å, Mg₂Al₂O₄ at 1.6 Å, Al₂O₂ at 2.9 Å (the cut goes through a plane of Al₂O₂, and leaves it partly filled, with AlO)", "AlGaAs₂ ends, before relaxing and in one cell of its face, in AlGaAs₂, AlGaAs₂ at 2.0 Å", "AlGaAs₂'s indices are on its ordered cell's axes, and its (112) is the (110) face of its parent zincblende"], "other_endings": [], "bonding": "shortest distance across 1.80 Å (Al–O, the film's atom first); contacts within 1.17 times their covalent radii and 0.7 Å of both atoms' shortest: Al–O 2.2 per nm² at 1.80 Å, Ga–O 2.2 per nm² at 2.09 Å, As–Al 2.2 per nm² at 2.73 Å, As–Mg 2.2 per nm² at 2.94 Å", "structure": {"cell_A": [[5.7, 0.0, 0.0], [0.0, 8.062, 0.0], [0.0, 0.0, 56.0]], "symbols": "O Al O Mg Mg Al Al O O O O O O Al Al O O Mg Mg Al Al O O O O O O Al Al O O Mg Mg Al Al O O O O O O Al Al O O Mg Mg Al Al O O O O O O Al Al O O Mg Mg Al Al O O O O O O Al Al O O Mg Mg Al Al O O O O O O Al Al O O Mg Mg Al Al O O O O O Al O As Ga Al As As Ga Al As As Ga Al As As Ga Al As As Ga Al As As Ga Al As As Ga Al As As Ga Al As As Ga Al As As Ga Al As As Ga Al As", "substrate_atoms": 98, "positions_from_the_learned_potential_A": [[3.7, 4.55, 7.22], [3.01, 3.0, 7.55], [2.93, 1.2, 7.42], [2.95, 5.98, 8.42], [5.48, 4.13, 8.47], [1.57, 0.89, 8.7], [4.17, 0.88, 8.84], [4.21, 2.74, 8.88], [4.38, 7.2, 8.73], [1.48, 2.97, 8.48], [1.4, 7.17, 8.63], [2.78, 1.15, 10.04], [0.07, 0.91, 9.76], [0.06, 6.99, 9.91], [2.87, 3.04, 10.19], [2.86, 4.9, 10.17], [0.0, 5.12, 10.14], [0.01, 1.99, 11.42], [2.85, 7.97, 11.53], [4.29, 5.06, 11.46], [1.42, 5.05, 11.45], [1.26, 6.92, 11.45], [1.56, 3.14, 11.48], [4.46, 6.94, 11.47], [4.14, 3.13, 11.53], [5.7, 5.15, 12.73], [2.85, 4.93, 12.73], [2.85, 3.02, 12.89], [5.7, 7.05, 12.89], [0.0, 0.9, 13.04], [2.85, 1.12, 13.04], [2.85, 6.05, 14.31], [5.7, 4.03, 14.31], [1.43, 1.01, 14.31], [4.28, 1.01, 14.31], [4.12, 2.91, 14.31], [4.43, 7.16, 14.31], [1.58, 2.91, 14.31], [1.27, 7.16, 14.31], [2.85, 1.12, 15.58], [5.7, 0.9, 15.58], [0.0, 7.05, 15.74], [2.85, 3.02, 15.74], [2.85, 4.93, 15.89], [5.7, 5.15, 15.89], [5.7, 2.02, 17.16], [2.85, 0.0, 17.16], [4.28, 5.04, 17.16], [1.43, 5.04, 17.16], [1.27, 6.95, 17.16], [1.58, 3.13, 17.16], [4.43, 6.95, 17.16], [4.12, 3.13, 17.16], [0.0, 5.15, 18.43], [2.85, 4.93, 18.43], [2.85, 3.02, 18.59], [0.0, 7.05, 18.59], [5.7, 0.9, 18.74], [2.85, 1.12, 18.74], [2.85, 6.05, 20.01], [0.0, 4.03, 20.01], [1.43, 1.01, 20.01], [4.28, 1.01, 20.01], [4.12, 2.91, 20.01], [4.43, 7.16, 20.01], [1.58, 2.91, 20.01], [1.27, 7.16, 20.01], [2.85, 1.12, 21.28], [0.0, 0.9, 21.28], [0.0, 7.05, 21.44], [2.85, 3.02, 21.44], [2.85, 4.93, 21.59], [0.0, 5.15, 21.59], [5.7, 2.02, 22.85], [2.85, 7.98, 22.8], [4.28, 5.05, 22.86], [1.42, 5.05, 22.87], [1.25, 6.93, 22.85], [1.57, 3.15, 22.83], [4.45, 6.93, 22.86], [4.13, 3.15, 22.84], [5.69, 5.11, 24.22], [2.86, 4.93, 24.15], [2.85, 3.06, 24.18], [5.69, 7.0, 24.38], [5.68, 0.99, 24.53], [2.86, 1.17, 24.28], [2.87, 6.07, 25.78], [5.66, 3.98, 25.86], [1.52, 0.94, 25.49], [4.16, 0.93, 25.55], [4.11, 2.84, 25.7], [4.35, 7.25, 25.6], [1.54, 2.88, 25.56], [1.38, 7.24, 25.53], [2.78, 1.15, 26.94], [2.74, 3.02, 26.91], [2.93, 4.75, 27.26], [0.53, 7.02, 48.78], [1.72, 5.02, 48.1], [1.72, 0.97, 48.11], [0.57, 2.99, 48.77], [3.58, 0.98, 46.56], [5.0, 7.03, 46.64], [5.0, 2.99, 46.66], [3.58, 5.01, 46.54], [0.69, 3.01, 44.6], [2.11, 0.99, 44.56], [2.13, 5.01, 44.55], [0.7, 7.02, 44.58], [3.57, 5.03, 42.58], [4.98, 3.01, 42.58], [4.99, 7.04, 42.58], [3.57, 0.98, 42.58], [0.72, 7.04, 40.59], [2.13, 5.01, 40.59], [2.14, 0.98, 40.59], [0.72, 2.99, 40.59], [3.57, 0.99, 38.59], [4.98, 7.02, 38.59], [4.99, 2.99, 38.6], [3.57, 4.99, 38.6], [0.72, 2.99, 36.6], [2.13, 0.97, 36.6], [2.14, 5.0, 36.6], [0.72, 7.0, 36.6], [3.57, 5.0, 34.6], [4.98, 2.98, 34.6], [4.99, 7.01, 34.61], [3.57, 0.95, 34.61], [0.73, 7.03, 32.64], [2.12, 5.0, 32.62], [2.15, 0.97, 32.61], [0.71, 2.97, 32.6], [3.58, 0.96, 30.6], [5.04, 7.0, 30.61], [4.98, 2.99, 30.61], [3.58, 5.01, 30.66], [0.6, 3.03, 28.55], [1.89, 0.81, 28.8], [2.03, 5.09, 28.79], [0.48, 6.95, 28.48]], "relaxed_positions_A": [[3.7, 4.55, 7.22], [3.01, 3.0, 7.55], [2.93, 1.2, 7.42], [2.95, 5.98, 8.42], [5.48, 4.13, 8.47], [1.57, 0.89, 8.7], [4.17, 0.88, 8.84], [4.21, 2.74, 8.88], [4.38, 7.2, 8.73], [1.48, 2.97, 8.48], [1.4, 7.17, 8.63], [2.78, 1.15, 10.04], [0.07, 0.91, 9.76], [0.06, 6.99, 9.91], [2.87, 3.04, 10.19], [2.86, 4.9, 10.17], [0.0, 5.12, 10.14], [0.01, 1.99, 11.42], [2.85, 7.97, 11.53], [4.29, 5.06, 11.46], [1.42, 5.05, 11.45], [1.26, 6.92, 11.45], [1.56, 3.14, 11.48], [4.46, 6.94, 11.47], [4.14, 3.13, 11.53], [5.7, 5.15, 12.73], [2.85, 4.93, 12.73], [2.85, 3.02, 12.89], [5.7, 7.05, 12.89], [0.0, 0.9, 13.04], [2.85, 1.12, 13.04], [2.85, 6.05, 14.31], [5.7, 4.03, 14.31], [1.43, 1.01, 14.31], [4.28, 1.01, 14.31], [4.12, 2.91, 14.31], [4.43, 7.16, 14.31], [1.58, 2.91, 14.31], [1.27, 7.16, 14.31], [2.85, 1.12, 15.58], [5.7, 0.9, 15.58], [0.0, 7.05, 15.74], [2.85, 3.02, 15.74], [2.85, 4.93, 15.89], [5.7, 5.15, 15.89], [5.7, 2.02, 17.16], [2.85, 0.0, 17.16], [4.28, 5.04, 17.16], [1.43, 5.04, 17.16], [1.27, 6.95, 17.16], [1.58, 3.13, 17.16], [4.43, 6.95, 17.16], [4.12, 3.13, 17.16], [0.0, 5.15, 18.43], [2.85, 4.93, 18.43], [2.85, 3.02, 18.59], [0.0, 7.05, 18.59], [5.7, 0.9, 18.74], [2.85, 1.12, 18.74], [2.85, 6.05, 20.01], [0.0, 4.03, 20.01], [1.43, 1.01, 20.01], [4.28, 1.01, 20.01], [4.12, 2.91, 20.01], [4.43, 7.16, 20.01], [1.58, 2.91, 20.01], [1.27, 7.16, 20.01], [2.85, 1.12, 21.28], [0.0, 0.9, 21.28], [0.0, 7.05, 21.44], [2.85, 3.02, 21.44], [2.85, 4.93, 21.59], [0.0, 5.15, 21.59], [5.7, 2.02, 22.86], [2.85, 7.98, 22.81], [4.28, 5.05, 22.87], [1.42, 5.05, 22.87], [1.25, 6.93, 22.85], [1.57, 3.15, 22.83], [4.45, 6.93, 22.86], [4.13, 3.15, 22.84], [5.7, 5.11, 24.21], [2.86, 4.93, 24.16], [2.85, 3.06, 24.2], [5.7, 7.0, 24.39], [5.69, 0.98, 24.54], [2.86, 1.17, 24.3], [2.88, 6.07, 25.82], [5.67, 3.99, 25.87], [1.52, 0.93, 25.5], [4.17, 0.93, 25.57], [4.12, 2.85, 25.69], [4.36, 7.24, 25.6], [1.55, 2.88, 25.57], [1.39, 7.24, 25.54], [2.8, 1.15, 26.96], [2.75, 3.01, 26.91], [2.92, 4.73, 27.29], [0.51, 7.0, 48.81], [1.7, 5.0, 48.13], [1.7, 0.95, 48.14], [0.55, 2.98, 48.8], [3.56, 0.97, 46.59], [4.98, 7.01, 46.67], [4.98, 2.98, 46.69], [3.56, 4.99, 46.57], [0.67, 2.99, 44.63], [2.09, 0.98, 44.59], [2.11, 5.0, 44.58], [0.68, 7.01, 44.61], [3.55, 5.02, 42.61], [4.96, 2.99, 42.61], [4.97, 7.02, 42.61], [3.55, 0.96, 42.62], [0.7, 7.03, 40.62], [2.11, 5.0, 40.62], [2.12, 0.97, 40.62], [0.7, 2.97, 40.62], [3.55, 0.97, 38.62], [4.96, 7.01, 38.62], [4.97, 2.98, 38.63], [3.55, 4.98, 38.63], [0.7, 2.98, 36.63], [2.11, 0.95, 36.63], [2.12, 4.98, 36.63], [0.7, 6.99, 36.63], [3.55, 4.99, 34.63], [4.96, 2.96, 34.63], [4.97, 6.99, 34.64], [3.55, 0.93, 34.64], [0.7, 7.01, 32.65], [2.1, 4.98, 32.66], [2.13, 0.95, 32.63], [0.69, 2.95, 32.63], [3.56, 0.94, 30.61], [5.01, 6.98, 30.62], [4.96, 2.98, 30.64], [3.55, 4.99, 30.69], [0.57, 2.98, 28.56], [1.89, 0.79, 28.81], [2.01, 5.06, 28.8], [0.46, 6.92, 28.48]], "largest_force_eV_per_A": 0.062}, "notes_on_the_results": {"warnings": ["MgAl₂O₄'s bare levels, and so the dipole, are those of its partly filled plane, and may be far from a real surface's. So may the line-up, where the crystals hardly bond."]}, "run_times": ["structure search with the learned potential PET-MAD and D3 (142 atoms): 353 s on 16 vCPUs (Intel Xeon).", "r²SCAN+rVV10 potentials and edges of a bulk crystal in our DFT code, 2 runs (4 to 14 atoms): 4 to 7 s each on 16 vCPUs (AMD EPYC, Intel Xeon).", "HSE06 band edges of a bulk crystal in our DFT code, 2 runs (4 to 14 atoms): 9 to 11 s each on 16 vCPUs (AMD EPYC, Intel Xeon).", "r²SCAN+rVV10 relaxation of a slab in our DFT code, 3 runs (44 to 142 atoms): 32 to 261 s each on 16 vCPUs (AMD EPYC).", "r²SCAN+rVV10 single point of a slab in our DFT code, 3 runs (44 to 142 atoms): 24 to 156 s each on 16 vCPUs (AMD EPYC, Intel Xeon)."]}